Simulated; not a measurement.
{"formula": "Cr2SbS2", "space_group": "P2_1/m", "property": "plasma frequency and Fermi velocity", "method": {"name": "r²SCAN", "program": "The DFT code and BoltzTraP2 26.3.1", "known_error": "In our tests on 28 metals, its plasma frequencies missed the measured ones by 13% in the median and were mostly too high, most of all in the magnets Fe and FeSn, at 1.7 and 2.6 times the measured."}, "notes": ["BoltzTraP2 interpolated the bands from 763 irreducible k-points. The sums over the Fermi surface are at 300 K, without spin–orbit coupling. The plasma frequency is Drude's, unscreened. All electrons are taken to have one mean free path λ, which isn't calculated. Correlations that make electrons heavier are left out.", "These are the figures of the magnetic order that is given, and can change much with that order.", "The remaining notes are on the crystal's structure and ground state.", "r²SCAN can give a metal moments that are too large, or that the real one lacks, and can choose the wrong order.", "r²SCAN's large moments on Cr made several metals' volumes over 5% too large in our tests."], "values": {"plasma_frequency_eV": 2.25, "rms_fermi_velocity_1e5_m_per_s": 3.75, "resistivity_times_mean_free_path_1e-16_ohm_m2": 38.7, "lowest_plasma_frequency_eV": 1.07, "highest_plasma_frequency_eV": 3.31, "resistivity_times_mean_free_path_along_best_axis_1e-16_ohm_m2": 19.1, "resistivity_times_mean_free_path_along_worst_axis_1e-16_ohm_m2": 128}, "structure": {"cell": {"a": 6.621, "b": 3.546, "c": 8.818, "beta": 106.58}, "sites": [["Cr", "2e", 0.1385, 0.25, 0.1402], ["Cr", "2e", 0.3287, 0.25, 0.5263], ["Sb", "2e", 0.9879, 0.25, 0.6446], ["S", "2e", 0.489, 0.25, 0.3228], ["S", "2e", 0.7804, 0.25, 0.0012]], "relaxed_in": "r²SCAN", "starting_structure": "a guess, made by putting other elements into another crystal's structure, and relaxing or resizing it with learned potentials"}, "ground_state": {"method": "r²SCAN", "program": "dft", "energy_above_hull_meV_per_atom": 108, "magnetic_order": "antiferromagnetic"}, "notes_on_the_results": {"notes": ["The plasma frequency is 3.31 eV along b, 1.77 at 13° from c and 1.07 at 13° from the normal to the bc plane, with a root mean square of 2.25. On their own k-mesh, these sums have 0.27 states per eV and atom at the Fermi level.", "The resistivity times λ is 19.1 × 10⁻¹⁶ Ω m² along b, 57.8 at 13° from c and 128 at 13° from the normal to the bc plane, with a harmonic mean of 38.7."]}, "run_times": {"this_property": ["r²SCAN single point with band energies, 5 runs (10 atoms, 432 k-points, spin-polarised): from 41 s (bands at 105 k-points) to 74 s (bands at 763 k-points) on 16 vCPUs (AMD EPYC), summing to 4.8 min.", "BoltzTraP2, band interpolation and Boltzmann transport, 3 runs (10 atoms, 10 bands): from 3 s (293 irreducible k-points) to 6 s (763 irreducible k-points) on 4 vCPUs (AMD EPYC), summing to 13 s.", "Together these used 77 vCPU-minutes."]}}